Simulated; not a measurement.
{"reaction": "GeCl4 + HN(CH3)2 → GeCl3N(CH3)2 + HCl", "what": "Protolysis in the gas: the N(CH3)2 of HN(CH3)2 takes the place of Cl on Ge, and that leaves with its H.", "about": "One reaction of two uncharged molecules in the gas. The first is a precursor for atomic layer or chemical vapour deposition, a fragment of one or the product of its earlier exchanges, and the other a co-reactant, etchant, by-product or radical that it may meet. Such reactions run where doses overlap, and are only analogues of those on a surface. The reaction was listed by rule, so the same pair may react faster in another way, and its molecules may never have been made. Each is taken as a monomer, though some, such as BH3 and many of Al's, dimerise. Formulas show which atoms are joined, and no multiple bonds.", "method": {"program": "PySCF 2.15.1, in Gaussian basis sets with density fitting. Elements beyond Kr have scalar-relativistic core potentials, and lighter ones no relativity.", "search": "The learned potential OrbMol-v2 searched each molecule's shapes, conformers and spins. It sought the path from random guesses with the bonds half made, and by drawing the free molecules together, and followed each saddle down on both sides. Isomers of one complex are taken to interconvert freely.", "structures": "The lowest few forms of each molecule and the lowest path's saddles were relaxed in ωB97X-D3(BJ), in def2-TZVP with def2-SVP on C and H. So were that path's intermediates, and the reactants' complex and the deepest one where the potential binds them by over 34 kJ/mol, in one whole spin. That functional also gave the harmonic vibrations (by finite differences), the dipoles, the Mayer bond orders and the Hirshfeld charges, whose free atoms are spherical, spin-restricted Hartree–Fock ones.", "energies": "Single points on those structures in def2-TZVPD, with no counterpoise correction. ωB97M-V is the main method, and each molecule has the spin that is lowest in it. Open shells are unrestricted, and so is a singlet saddle, pair's complex or molecule with a partly filled d shell, where ωB97X-D3(BJ) finds that lower. Those states were tested for stability only in that functional, from which the others start. The d⁰ molecules of Cr, Ru and Os were tested too, unless a doubt says otherwise, but are taken as open shells only where all four functionals prefer that by 8 kJ/mol or more, since exact exchange favours it. Other singlet molecules are restricted and untested. r²SCAN has no exact exchange, and usually puts barriers too low. Spin–orbit coupling is left out, but for the levels of free O, OH and halogen atoms, which are from separate first-order PBE0 runs in our DFT code.", "CCSD(T)": "On restricted Hartree–Fock orbitals with a frozen core, in def2-TZVPP, plus MP2's change on going to def2-QZVPP. It isn't extrapolated to a complete basis. Transition metals' outer s and p shells, and the d shells of Ga to Br and In to I, are correlated in these valence bases with no counterpoise correction, which overbinds their saddles and complexes (by up to 26 kJ/mol, or 39%, in a few tests in MP2).", "thermal_terms": "Ideal gases at 1 bar, of rigid rotors with unscaled harmonic vibrations, each in one conformer. The entropy of modes under about 100 cm⁻¹ is damped by Grimme's formula. All the methods share these terms.", "rates": "Transition-state theory from the free reactants over each saddle, with Eckart's tunnelling. That is in series with their meeting, as hard spheres 5 Å across, and with the products' parting, by detailed balance with such a meeting (or for a single product, with its falling apart at kT/h). They're forward rates, in the limit of high pressure, with any complex in a steady state. An error of 10 kJ/mol changes one eightfold at 300 °C. The shared entropies' error can be tenfold too, and isn't in the spread."}, "known_errors": ["Against measurements on small molecules, ωB97M-V missed three of our five marks. Its reaction enthalpies are off by 7 kJ/mol on average (8%) in 27 cases with no transition metal, which passed, and by 20 (24%) in 14 with one, which missed. Its 16 rates of abstraction are off threefold on average, which passed. Its 12 other rates are off twentyfold, and their changes between like cases by 106%, which missed. The worst are its only two of transition metals: Ti(NMe2)4 with NH3 is ten million times too slow, for no known reason, and Fe(CO)4 with H2, which changes spin, 20,000 times too fast. Its 20 activation energies are off by 7 kJ/mol (42%), which missed. In that order CCSD(T), which lacks that Ti case, is off by 6%, 16%, elevenfold, eightfold and 21%. Four more cases have no calculated rate. Nearly all the rates are of silanes and germanes, and none is of Mo, W, Ru, Rh or Ir, nor of an exchange between centres, a silylation, an addition to an oxo or a transfer of O.", "In 47 random cases with a rate, most of them small, a separate search from other random starts gave one over ten times higher in 1 (2%), by 300,000 times, and over ten times lower in 2.", "DFT refines only the potential's lowest saddle for a stage, unless that fails. "], "molecules": {"GeCl4": {"spin": "singlet", "reacting_bonds": ["Ge–Cl 2.11 Å, order 1.12"], "charges_e": ["Ge +0.42"], "dipole_D": 0.0, "symmetry_number": 12}, "HN(CH3)2": {"spin": "singlet", "reacting_bonds": ["H–N 1.01 Å, order 0.98"], "dipole_D": 1.07, "symmetry_number": 1}, "GeCl3N(CH3)2": {"spin": "singlet", "reacting_bonds": ["Ge–N 1.80 Å, order 1.08"], "charges_e": ["Ge +0.45"], "dipole_D": 2.66, "symmetry_number": 1}, "HCl": {"spin": "singlet", "reacting_bonds": ["H–Cl 1.28 Å, order 0.99"], "dipole_D": 1.26, "symmetry_number": 1}}, "reaction_enthalpy_at_298_K_kJ_mol": {"ωB97M-V": 28.1, "PW6B95-D3(BJ)": 32.8, "PBE0-D3(BJ)": 31.1, "r²SCAN-D4": 30.8, "CCSD(T)": 20.1, "range": "12.7 kJ/mol, 44% of their mean size", "signs": "agree"}, "of_which_zero_point_kJ_mol": -11.9, "reaction_entropy_at_298_K_J_mol_K": -7.3, "ωB97M-V_reaction_free_energy_at_1_bar_kJ_mol": {"100 °C": 31.2, "200 °C": 32.4, "300 °C": 33.4, "400 °C": 34.4}, "paths": [{"whole_spin": "singlet", "tries": 192, "path": "The lowest found. A lower one may exist.", "stages": [{"saddle_between": "the reactants' complex and the products' complex, by descents in DFT", "imaginary_mode_cm-1": "92i", "enthalpy_over_the_free_reactants_at_298_K_kJ_mol": {"ωB97M-V": 22.6, "PW6B95-D3(BJ)": 30.0, "PBE0-D3(BJ)": 17.4, "r²SCAN-D4": 15.2, "CCSD(T)": 18.9, "range": "14.8 kJ/mol, 71% of their mean size", "signs": "agree"}, "of_which_zero_point_kJ_mol": -0.8, "entropy_at_298_K_J_mol_K": -167.9, "parting": ["Ge–Cl 3.20 Å, order 0.19", "H–N 1.15 Å, order 0.60"], "forming": ["Ge–N 1.90 Å, order 0.82", "H–Cl 1.69 Å, order 0.49"], "charge_on_the_first_reactants_atoms_e": -0.3, "structure_Å": "Cl 0.00 0.00 0.00; Ge 1.73 0.76 0.90; Cl 3.13 -0.84 0.99; Cl 1.51 1.49 2.85; Cl 0.35 3.56 0.17; C 2.81 1.50 -1.60; H 3.48 0.63 -1.62; H 1.83 1.23 -2.01; H 3.23 2.31 -2.22; N 2.63 2.01 -0.23; H 1.81 2.81 -0.21; C 3.86 2.54 0.38; H 4.26 3.32 -0.28; H 4.61 1.74 0.50; H 3.62 2.98 1.35"}], "lowest_complexes_found": [{"what": "the reactants' complex", "enthalpy_over_the_free_reactants_at_298_K_kJ_mol": {"ωB97M-V": -36.2, "PW6B95-D3(BJ)": -32.3, "PBE0-D3(BJ)": -36.4, "r²SCAN-D4": -37.0, "range": "4.7 kJ/mol, 13% of their mean size", "signs": "agree"}, "entropy_at_298_K_J_mol_K": -163.5, "parting": ["Ge–Cl 2.16 Å, order 0.99", "H–N 1.02 Å, order 0.94"], "forming": ["Ge–N 2.22 Å, order 0.45", "H–Cl 2.84 Å, order 0.00"], "charge_on_the_first_reactants_atoms_e": -0.23}]}], "rates": {"°C": [100, 200, 300, 400], "log10_rate_constant_cm3_per_molecule_and_s": {"ωB97M-V": [-18.5, -17.7, -17.2, -16.8], "PW6B95-D3(BJ)": [-19.5, -18.5, -17.8, -17.3], "PBE0-D3(BJ)": [-17.7, -17.1, -16.7, -16.3], "r²SCAN-D4": [-17.4, -16.8, -16.4, -16.2], "CCSD(T)": [-17.9, -17.2, -16.8, -16.4], "range": [2.1, 1.7, 1.4, 1.1]}, "ωB97M-V_log10_chance_per_collision": [-9.0, -8.3, -7.8, -7.5], "ωB97M-V_limited_at_300_°C_by": "a saddle", "ωB97M-V_tunnelling_factor_at_the_highest_saddle": [0.88, 0.9, 0.91, 0.92]}, "run_times": ["search over shapes, conformers and spins, with the learned potential OrbMol-v2, 4 runs (2 to 13 atoms): 10 to 25 s each on 4 vCPUs (AMD EPYC).", "ωB97X-D3(BJ) relaxations and vibrations, and single points in four functionals, in PySCF, 2 runs (5 to 13 atoms): 176 to 685 s each on 8 vCPUs (AMD EPYC).", "ωB97X-D3(BJ) relaxations and vibrations, and single points in four functionals, in PySCF, 2 runs (2 to 10 atoms): 8 to 95 s each on 4 vCPUs (AMD EPYC).", "search for a reaction's path, with the learned potential OrbMol-v2, 2 runs (15 atoms): 576 to 791 s each on 16 vCPUs (AMD EPYC).", "ωB97X-D3(BJ) saddle search and vibrations, and single points in four functionals, in PySCF (15 atoms): 2,389 s on 8 vCPUs (AMD EPYC).", "ωB97X-D3(BJ) relaxation of a complex, its vibrations, and single points in four functionals, in PySCF (15 atoms): 2,008 s on 8 vCPUs (Intel Xeon).", "CCSD(T) in a triple-zeta basis, and MP2 in that and a quadruple-zeta one, in PySCF (15 atoms): 2,200 s on 32 vCPUs (AMD EPYC).", "CCSD(T) in a triple-zeta basis, and MP2 in that and a quadruple-zeta one, in PySCF (5 atoms): 247 s on 8 vCPUs (AMD EPYC).", "CCSD(T) in a triple-zeta basis, and MP2 in that and a quadruple-zeta one, in PySCF, 2 runs (2 to 10 atoms): 4 to 91 s each on 4 vCPUs (AMD EPYC).", "CCSD(T) in a triple-zeta basis, and MP2 in that and a quadruple-zeta one, in PySCF (13 atoms): 1,924 s on 16 vCPUs (AMD EPYC)."]}